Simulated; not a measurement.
{"material": "amorphous Si₄₉Y₄₂Al₉ oxynitride with 10% N", "family": "silicate, aluminate and oxynitride glasses", "design": {"Al": 9, "Mg": 0, "Sr": 0, "La": 0, "Y": 42, "Sc": 0, "Ta": 0, "Ti": 0, "nitrogen": 10}, "nominal_atomic_percent": {"Si": 18.41, "Y": 15.78, "Al": 3.38, "O": 56.19, "N": 6.24}, "method": "One small cell of this glass, which a learned potential quenched from the melt. r²SCAN in the DFT code relaxed the atoms without spin, in a cell whose volume the potential had set, and HSE06 was run on the result. A gap lies between a cell's highest filled and lowest empty levels at Γ, so tail and defect states count. The formation energy is from the elements' crystals and O₂ and N₂ molecules, with no correction. The quench is many orders of magnitude faster than any real melt's, and the glass has no hydrogen or pores, so a deposited film may be denser or lighter. This composition may crystallise, unmix or lose nitrogen when it is really melted.", "check_against_measurements": "None of these values has been checked against measurements.", "atoms_in_the_cell": {"Al": 2, "N": 5, "O": 45, "Si": 15, "Y": 13}, "shows_crystalline_order": false, "formation_energy_ev_per_atom": -3.116, "r2scan_gap_ev": 4.232, "hse06_gap_ev": 5.142, "relaxation": {"converged": true, "steps": 10, "energy_change_ev": -0.151, "largest_force_left_ev_per_angstrom": 0.036}, "structure_from_the_learned_potential": {"cubic_cell_side_angstrom": 10.236, "positions_angstrom": {"Al": [[0.654, 0.989, 10.096], [7.932, 5.534, 4.613]], "N": [[9.61, 5.203, 5.436], [9.673, 10.228, 9.184], [6.842, 1.568, 2.293], [0.952, 3.017, 6.203], [4.317, 3.494, 4.275]], "O": [[5.962, 1.708, 5.08], [0.046, 6.706, 1.474], [3.821, 5.733, 3.027], [2.469, 2.694, 1.821], [1.168, 8.01, 9.592], [3.663, 0.394, 2.59], [4.638, 8.879, 10.074], [10.151, 3.149, 3.571], [6.951, 4.101, 4.415], [10.207, 0.546, 6.587], [6.804, 0.096, 9.8], [8.902, 4.01, 0.068], [9.257, 7.845, 6.489], [5.135, 7.808, 2.203], [6.466, 3.134, 9.892], [10.145, 6.017, 7.983], [7.734, 9.978, 7.315], [2.242, 0.382, 0.278], [1.778, 0.751, 4.775], [3.613, 8.505, 6.503], [3.744, 5.935, 5.61], [1.79, 4.748, 4.228], [6.798, 5.089, 1.324], [10.055, 1.452, 1.402], [6.539, 8.027, 8.36], [4.472, 1.723, 0.504], [3.929, 6.518, 8.685], [1.408, 7.069, 5.923], [5.618, 3.773, 6.766], [4.381, 5.097, 0.5], [3.198, 8.058, 4.09], [8.304, 0.61, 4.537], [6.06, 9.735, 3.957], [0.842, 2.668, 9.609], [8.279, 6.705, 3.317], [7.047, 5.573, 8.963], [1.844, 5.503, 0.05], [3.305, 3.899, 8.625], [2.641, 0.923, 7.213], [8.554, 2.187, 8.047], [8.028, 7.784, 0.77], [5.118, 0.209, 7.786], [2.536, 7.554, 1.606], [6.916, 6.664, 5.557], [9.372, 8.911, 2.926]], "Si": [[1.381, 1.385, 6.277], [3.341, 5.216, 9.516], [2.933, 7.387, 5.595], [3.702, 7.315, 2.69], [3.118, 1.311, 1.335], [6.869, 0.983, 3.871], [10.176, 6.503, 6.411], [3.393, 4.85, 4.346], [8.964, 7.553, 2.098], [9.063, 0.67, 7.756], [1.402, 7.023, 0.589], [6.422, 9.664, 8.358], [0.48, 3.964, 4.882], [7.348, 4.504, 10.152], [5.724, 3.351, 5.186]], "Y": [[3.135, 9.176, 8.652], [3.927, 0.148, 4.903], [4.801, 2.374, 8.483], [0.595, 3.69, 1.403], [10.163, 0.818, 3.486], [10.107, 3.789, 8.094], [5.79, 6.983, 0.185], [5.549, 9.97, 1.517], [7.916, 8.581, 4.892], [9.136, 7.993, 8.893], [5.679, 6.079, 7.196], [8.086, 1.67, 0.294], [5.225, 3.592, 1.926]]}}, "structure_relaxed_by_dft": {"cubic_cell_side_angstrom": 10.236, "positions_angstrom": {"Al": [[0.676, 0.993, 10.083], [7.876, 5.527, 4.592]], "N": [[9.567, 5.244, 5.384], [9.669, 0.004, 9.205], [6.818, 1.609, 2.331], [0.902, 3.069, 6.15], [4.262, 3.432, 4.312]], "O": [[5.996, 1.728, 5.131], [0.066, 6.626, 1.573], [3.867, 5.692, 3.053], [2.384, 2.643, 1.834], [1.141, 7.961, 9.678], [3.657, 0.408, 2.596], [4.64, 8.84, 10.158], [10.095, 3.18, 3.525], [6.867, 4.119, 4.339], [0.102, 0.573, 6.656], [6.821, 0.043, 9.833], [8.898, 3.987, 10.221], [9.261, 7.888, 6.438], [5.158, 7.794, 2.247], [6.458, 3.116, 9.848], [10.095, 6.053, 7.959], [7.784, 9.972, 7.341], [2.262, 0.366, 0.256], [1.747, 0.791, 4.7], [3.598, 8.484, 6.527], [3.717, 5.902, 5.629], [1.758, 4.779, 4.167], [6.868, 5.055, 1.304], [10.038, 1.472, 1.362], [6.543, 8.03, 8.375], [4.46, 1.739, 0.521], [3.862, 6.6, 8.753], [1.401, 7.047, 5.966], [5.627, 3.812, 6.762], [4.434, 5.117, 0.507], [3.184, 8.019, 4.108], [8.321, 0.605, 4.539], [6.057, 9.769, 3.987], [0.878, 2.658, 9.563], [8.213, 6.731, 3.308], [7.005, 5.561, 8.952], [1.851, 5.466, 0.099], [3.325, 3.978, 8.604], [2.83, 1.129, 6.974], [8.594, 2.183, 8.027], [8.096, 7.745, 0.744], [5.132, 0.171, 7.817], [2.563, 7.519, 1.629], [6.89, 6.651, 5.571], [9.366, 8.904, 2.897]], "Si": [[1.428, 1.472, 6.189], [3.355, 5.246, 9.558], [2.92, 7.36, 5.608], [3.731, 7.279, 2.725], [3.107, 1.307, 1.334], [6.876, 1.005, 3.905], [10.136, 6.523, 6.389], [3.365, 4.813, 4.35], [8.979, 7.526, 2.103], [9.122, 0.681, 7.752], [1.397, 6.967, 0.666], [6.459, 9.667, 8.364], [0.434, 4.006, 4.828], [7.347, 4.475, 10.105], [5.693, 3.359, 5.194]], "Y": [[3.174, 8.985, 8.765], [3.899, 0.212, 4.986], [4.722, 2.368, 8.459], [0.582, 3.694, 1.365], [10.146, 0.851, 3.432], [10.105, 3.796, 8.075], [5.836, 6.966, 0.226], [5.532, 9.984, 1.572], [7.898, 8.564, 4.847], [9.125, 8.021, 8.867], [5.643, 6.071, 7.204], [8.08, 1.645, 0.252], [5.33, 3.572, 1.961]]}}, "run_times": ["a learned potential's quench at 7 K/ps in LAMMPS, 4 melts to a run, 4 runs (399 to 402 atoms): 3,704 to 3,891 s each on 4 vCPUs (AMD EPYC).", "a learned potential's quench of 6 small cells in LAMMPS (80 atoms): 207 s on 4 vCPUs (AMD EPYC).", "r²SCAN relaxation, 6 runs (77 to 80 atoms): 37 to 94 s each on 16 vCPUs (Intel Xeon).", "r²SCAN single point, 6 runs (77 to 80 atoms): 8 to 13 s each on 16 vCPUs (Intel Xeon).", "HSE06 single point, 6 runs (77 to 80 atoms): 20 to 43 s each on 16 vCPUs (Intel Xeon)."]}